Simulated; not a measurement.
{"formula": "CoPt2S4", "space_group": "Imma", "property": "plasma frequency and Fermi velocity", "method": {"name": "r²SCAN", "program": "The DFT code and BoltzTraP2 26.3.1", "known_error": "In our tests on 28 metals, its plasma frequencies missed the measured ones by 13% in the median and were mostly too high, most of all in the magnets Fe and FeSn, at 1.7 and 2.6 times the measured."}, "notes": ["BoltzTraP2 interpolated the bands from 171 irreducible k-points. The sums over the Fermi surface are at 300 K, without spin–orbit coupling. The plasma frequency is Drude's, unscreened. All electrons are taken to have one mean free path λ, which isn't calculated. Correlations that make electrons heavier are left out."], "structure": {"cell": {"a": 6.791, "b": 7.005, "c": 9.779}, "sites": [["Co", "4c", 0.25, 0.25, 0.25], ["Pt", "4a", 0, 0, 0], ["Pt", "4e", 0, 0.25, 0.6293], ["S", "8h", 0, 0.0317, 0.2441], ["S", "8i", 0.2353, 0.25, 0.019]], "relaxed_in": "r²SCAN", "starting_structure": "a guess, made by putting other elements into another crystal's structure, and relaxing or resizing it with learned potentials"}, "values": {"plasma_frequency_eV": 2.88, "rms_fermi_velocity_1e5_m_per_s": 3.45, "resistivity_times_mean_free_path_1e-16_ohm_m2": 21.7, "lowest_plasma_frequency_eV": 2.67, "highest_plasma_frequency_eV": 3.06, "resistivity_times_mean_free_path_along_best_axis_1e-16_ohm_m2": 19.7, "resistivity_times_mean_free_path_along_worst_axis_1e-16_ohm_m2": 24.5}, "ground_state": {"method": "r²SCAN", "program": "dft", "energy_above_hull_meV_per_atom": 98, "magnetic_order": "none"}, "notes_on_the_results": {"notes": ["The plasma frequency is 3.06 eV along b, 2.90 along c and 2.67 along a, with a root mean square of 2.88. On their own k-mesh, these sums have 0.44 states per eV and atom at the Fermi level.", "The resistivity times λ is 19.7 × 10⁻¹⁶ Ω m² along b, 21.5 along c and 24.5 along a, with a harmonic mean of 21.7."]}, "run_times": {"this_property": ["r²SCAN single point with band energies, 3 runs (14 atoms, 192 k-points): from 9 s (bands at 64 k-points) to 25 s (bands at 320 k-points) on 16 vCPUs (AMD EPYC), summing to 46 s.", "BoltzTraP2, band interpolation and Boltzmann transport, 2 runs (14 atoms, 4 bands): 2 s (64 irreducible k-points) and 2 s (171 irreducible k-points) on 4 vCPUs (Intel Xeon).", "Together these used 13 vCPU-minutes."]}}